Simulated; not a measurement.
{"capacitor": "A film of polar (Pca2₁) Hf₀.₅Zr₀.₅O₂ (111), 6 cation planes thick, at the polar bulk's lattice, between Pt(111) electrodes, polarised upwards, with one O vacancy in the outermost layer at the bottom face", "model": "It's a periodic stack at 0 K, which starts as one domain with abrupt, coherent interfaces, though the search may move their outermost anions. One slab of the electrode joins the film's top to the next image's bottom, which shorts the capacitor. The cell's area is 45.3 Å², each plane has 4 of the film's cations, and the electrodes are strained onto it. The alloy is one ordered arrangement, with the same composition in every layer, so its gap can differ from a random alloy's. Unless a change is named, the film starts stoichiometric, with each face ending in a whole plane of O, one for each outermost cation. Its polar axis is at about 55° to its normal. Polarisation is counted from the cubic fluorite's, with every O kept between its two planes of cations.", "method": "Plane-wave PAW DFT in VASP 6.6.1 at 520 eV, with 4 irreducible k-points, Gaussian smearing of 0.15 eV and no spin. For each face the learned potential PET-MAD proposed structures, from a basin-hopping search of the registry and the outermost atoms' places, at one orientation of the electrode. Where it found several low ones, they were ranked by three DFT steps each, in a film of 4 cation planes whose middle was held as in the bulk. The whole stack's atoms and its third cell vector were then relaxed in r²SCAN+rVV10, with PET-MAD proposing the steps. Every other method is a single point on that structure. In that relaxed stack PET-MAD tried 8 anions to take. After three DFT steps its best starts had 0.00 eV, 0.06 eV, 1.46 eV (from the unrelaxed site) and 0.00 eV over the one that was relaxed in r²SCAN+rVV10, as a neutral cell. The defect repeats every 45 Å² (2.2×10¹⁴ cm⁻²), with its nearest image 7.1 Å away. A defect can trade electrons with the electrodes, and a charged one is then a sheet of charge, which can cost more than a dilute one would. The O goes to O₂ at 0 K, with no zero-point energy or correction of the molecule's binding. Where atoms took each other's sites, the defect is given where it ended. The emptied site is carried with the cation planes beside it. The bands' shifts are those of the electrostatic potential at the cations. A barrier is the distance from the Fermi level to the film's band edge, extrapolated to its outermost cations along the straight line of the electrostatic potential at its middle's atoms, whose slope is the field. In a polar (001) fluorite that line is fitted with a tail from each face, which falls to 31% a plane, so its field is the one that the middle would have without the faces' distortions. r²SCAN+rVV10's edges are those of a crystal that repeats the film's middle, on a Γ-centred mesh and without spin–orbit coupling. A layer's offset is null where it lacks a fifth or more of the bulk's anions. The outermost layer has the O on both sides of the outermost cations.", "known_errors": "These energies have no measured values to be checked against. Faces of nearly the same energy can have very different barriers, and the search can miss a lower one. Between HfO₂, Hf₀.₅Zr₀.₅O₂ and ZrO₂ on one electrode, beyond the usual shift between those films, 30% of the barriers differed by over 0.25 eV (14% of their mean), and the worst by 2.5 eV, which can reverse the change on switching. So such a difference may come from the face that was found, and not from the film or electrode.", "numerical_checks": "The relaxation took 4 DFT points, and left a largest force of 0.023 eV/Å. A single point with spin, repeated with a tighter tolerance as it hadn't settled, ended with no moment over 0.05 µB.", "doubts": ["Some of these results are doubtful; see the notes after them."], "the_film's_bulk": {"lattice": "stress-free", "atoms_in_its_cell": 12, "that_cell's_r²SCAN+rVV10_edges_A": [5.245, 5.035, 5.057], "angles_deg": [90.0, 90.0, 90.0], "gaps_eV": {"r²SCAN+rVV10": 4.59, "PBEsol": 4.03, "LDA": 3.97, "RPBE": 4.14, "TASK": 5.33, "HSE06": 5.75}, "the_polar_phase's_r²SCAN+rVV10_polarisation_across_the_film_uC_per_cm2": 31.9, "its_PBEsol_optical_permittivity": 5.31}, "the_electrodes": {"crystal": "fcc Pt", "face": "Pt(111)", "r²SCAN+rVV10_bulk_a_b_c_A": [3.935, 3.935, 3.935], "principal_strains_to_fit_the_film_percent": [-0.5, -3.1], "atomic_planes": 5, "atoms_in_its_first_plane": {"Pt": 7}}, "energy_to_make_it_eV": {"r²SCAN+rVV10": 2.54, "PBEsol": 2.34, "LDA": 2.71, "RPBE": 2.0, "the_methods_agree_in_sign": "yes", "PBEsol_on_a_finer_k-mesh": 2.36}, "without_the_defect": {"outcome": "It stays polar, with 100% of the bulk's polarisation across its middle.", "r²SCAN+rVV10_barriers_at_the_bottom_and_top_eV": {"for_electrons": [2.4, 2.41], "for_holes": [2.19, 2.18]}, "r²SCAN+rVV10_upward_field_MV_per_cm": 0.1}, "r²SCAN+rVV10_surroundings": {"the_emptied_site": {"height_above_the_bottom_cation_plane_A": -1.07, "its_nearest_atoms_before_A": "Pt 2.02; Zr 2.08; Hf 2.08; O 2.46; O 2.65; O 2.71; O 2.75; O 2.94", "and_after_A": "Pt 1.50; Hf 2.13; Zr 2.15; O 2.21; O 2.60; O 2.63; O 2.79"}, "electrons_that_the_electrode's_own_atoms_gain_at_the_bottom_and_top_by_Bader": [0.96, 0.01], "cation_planes_from_the_bottom": {"height_A": [0.0, 2.95, 5.9, 8.85, 11.8, 14.73], "cations'_offset_above_their_layer's_anions_A": [0.09, 0.17, 0.18, 0.18, 0.17, 0.24], "that_offset_in_the_bulk_A": [0.17, 0.17, 0.17, 0.17, 0.17, 0.17], "states_at_the_Fermi_level_per_eV_and_cation": [0.038, 0.0024, 0.00013, 0.00015, 0.0025, 0.042], "cations'_mean_Bader_charge_e": [2.58, 2.67, 2.67, 2.67, 2.67, 2.58], "that_offset_without_the_defect_A": [0.13, 0.17, 0.17, 0.17, 0.17, 0.23], "the_defect's_shift_of_the_bands_against_the_Fermi_level_eV": [-0.24, -0.28, -0.2, -0.15, -0.11, -0.08]}}, "r²SCAN+rVV10_structure": {"formula": "O47Hf12Zr12Pt35", "cell_A": [[-3.486, 6.227, 0.0], [-7.27, 0.0, 0.0], [-2.37, -3.032, 29.935]], "only_these_atoms_are_printed": "those within 4.5 Å of the defect", "the_emptied_site_x_y_z_A": [-8.27, 4.06, -1.07], "atoms_x_y_z_A": "Pt -9.34 5.01 -5.27; Pt -7.34 3.25 -5.23; Pt -10.31 5.95 -2.93; Pt -5.73 5.02 -2.86; Pt -1.64 1.46 -2.83; Pt -6.29 2.38 -2.83; Pt -3.65 3.28 -2.79; Pt -4.25 0.58 -2.74; Pt -8.32 4.15 -2.56; O -1.52 1.10 -0.78; O -3.74 3.70 -0.67; O -6.06 0.77 -0.29; O -5.94 4.82 -0.21; Hf -3.89 5.73 -0.17; Zr -7.69 5.87 -0.08; Zr -5.59 2.73 0.05; Hf -2.10 2.75 0.20; O -3.79 1.55 0.59; O -9.23 4.80 0.78; O -7.43 2.64 0.98; O -7.19 5.80 2.16; O -2.27 2.77 2.30; Zr -9.04 4.83 2.98"}, "notes_on_the_results": {"doubts": ["In this stack, the bottom electrode's planes 1 and 2, counted from the film, slid over the next by up to 0.8 Å, out of its crystal's stacking.", "In this stack, the top electrode's planes 1 and 2, counted from the film, slid over the next by up to 0.8 Å, out of its crystal's stacking.", "In the capacitor that it's compared with, the bottom electrode's planes 1 and 2, counted from the film, slid over the next by up to 0.7 Å, out of its crystal's stacking.", "In the capacitor that it's compared with, the top electrode's planes 1 and 2, counted from the film, slid over the next by up to 0.7 Å, out of its crystal's stacking."]}, "run_times": ["r²SCAN+rVV10 relaxation of the film's bulk crystal in VASP (12 atoms): 830 s on 32 vCPUs (AMD EPYC).", "r²SCAN+rVV10, PBEsol, LDA, RPBE, TASK band edges of the film's bulk crystal in VASP (12 atoms): 117 s on 32 vCPUs (AMD EPYC).", "HSE06 band edges of the film's bulk crystal in VASP (12 atoms): 3,415 s on 32 vCPUs (AMD EPYC).", "r²SCAN+rVV10 Berry phases and PBEsol optical permittivity of the film's bulk crystal in VASP (12 atoms): 938 s on 32 vCPUs (AMD EPYC).", "r²SCAN+rVV10 relaxation of an electrode's bulk crystal in VASP (4 atoms): 309 s on 16 vCPUs (AMD EPYC).", "r²SCAN+rVV10 relaxation and single points of a molecule in VASP (2 atoms): 313 s on 16 vCPUs (AMD EPYC).", "search for an interface's structure with the learned potential PET-MAD, 2 runs (71 atoms): 346 to 408 s each on 32 vCPUs (AMD EPYC, Intel Xeon).", "first relaxation of a capacitor with the learned potential PET-MAD, 4 runs (83 to 107 atoms): 16 to 18 s each on 8 vCPUs (AMD EPYC).", "r²SCAN+rVV10 relaxation of a capacitor in VASP, with steps from PET-MAD, 9 runs (83 to 107 atoms): 1,013 to 4,377 s each on 32 vCPUs (AMD EPYC, Intel Xeon).", "search for a defect's site with the learned potential PET-MAD, 2 runs (107 atoms): 74 to 112 s each on 32 vCPUs (AMD EPYC, Intel Xeon).", "r²SCAN+rVV10 single point of a capacitor in VASP, with Bader charges by critic2, 2 runs (106 to 107 atoms): 692 to 837 s each on 32 vCPUs (AMD EPYC, Intel Xeon).", "PBEsol, LDA, RPBE single points of a capacitor in VASP, 2 runs (106 to 107 atoms): 933 to 1,374 s each on 32 vCPUs (AMD EPYC, Intel Xeon).", "PBEsol single point of a capacitor in VASP, 2 runs (106 to 107 atoms): 1,027 to 1,049 s each on 32 vCPUs (AMD EPYC, Intel Xeon).", "r²SCAN+rVV10 single point of a capacitor with spin in VASP, 2 runs (106 to 107 atoms): 1,952 to 2,291 s each on 32 vCPUs (AMD EPYC).", "tighter r²SCAN+rVV10 single point of a capacitor with spin in VASP (106 atoms): 8,597 s on 32 vCPUs (Intel Xeon).", "TASK single point of a capacitor in VASP (107 atoms): 1,055 s on 32 vCPUs (AMD EPYC).", "r²SCAN+rVV10 band edges and Berry phase of a crystal that repeats the film's middle in VASP (12 atoms): 81 s on 32 vCPUs (AMD EPYC)."]}